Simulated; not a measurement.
{"formula": "Ba2Pd12P7", "space_group": "P-3", "property": "Bader charges", "method": {"name": "r²SCAN, with Bader's analysis of the density", "program": "our DFT code", "known_error": "In our tests on over 100 crystals, our DFT code's and VASP's mean charges of an element differed by 0.01 e in the median, and by about 0.3 e at most, in perchlorates, where our DFT code's match a calculation with all the electrons."}, "notes": ["Sites are numbered by element in the order of the structure's list, and are given only where an element's atoms differ by 0.05 e or more.", "A Bader charge is not an oxidation state: in a salt it's usually smaller, and in an alloy it also counts how the atoms share the space.", "Our own script averages the atoms' charges, and gives any maximum of the density on a bond between two like atoms of a non-metal or metalloid to those atoms.", "Electrons between the atoms, as in an electride, count as an atom's unless the density has a maximum there."], "values": {"mean_charges_e": {"Ba": 1.26, "Pd": -0.07, "P": -0.24}, "charges_of_unlike_sites_e": {"Pd1": -0.13, "Pd2": -0.01, "P1": 0.16, "P2": -0.31}, "mean_basin_volumes_Å3": {"Ba": 22.2, "Pd": 16.3, "P": 15.6}}, "structure": {"cell": {"a": 9.878, "c": 4.141}, "sites": [["Ba", "2d", "1/3", "2/3", 0.2501], ["Pd", "6g", 0.0525, 0.4309, 0.7491], ["Pd", "6g", 0.1031, 0.2418, 0.2646], ["P", "1a", 0, 0, 0], ["P", "6g", 0.1014, 0.6999, 0.747]], "relaxed_in": "r²SCAN", "starting_structure": "a guess, made by putting other elements into a known structure and scaling its cell"}, "ground_state": {"method": "r²SCAN", "program": "our DFT code", "energy_above_hull_meV_per_atom": 64, "magnetic_order": "none"}, "run_times": {"this_property": ["Our DFT code, r²SCAN single point with Bader charges (21 atoms, 300 k-points): 52 s on 16 vCPUs (Intel Xeon)."]}}